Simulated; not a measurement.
{"material": "C222₁ BaNb₂O₆(010) on Cc Cu₂GeS₃(010)", "family": "junctions of semiconductors and insulators", "design": {"substrate": "Cu2GeS3", "film": "BaNb2O6", "fit": 1}, "method": "One abrupt interface between two stoichiometric slabs in vacuum, at 0 K, with the film strained to the substrate. Indices are on the axes of each space group's standard setting. Each crystal was relaxed beforehand in r²SCAN+rVV10 in VASP. The learned potential PET-MAD ranked its faces and endings, and with D3 chose the arrangement, and but for magnetic metals and some other magnets set the film's thinning and inner displacements and each slab's far face, which DFT holds as they are. r²SCAN+rVV10 in our DFT code (PAW, 480 eV, dipole correction) relaxed up to 6 Å on each side of the interface, and the same atoms of each slab alone, for up to three pairs of endings. The values are those of the pair with the highest work of separation less the cost of its two cuts, which is the potential's less what the bare slabs gain in DFT. Band edges are those of the unstrained bulk crystals in HSE06, plus any spin–orbit shift from r²SCAN in VASP, lined up by the atoms' potentials in each slab's middle, and followed to the interface along any field there.", "check_against_measurements": {"summary": "The valence offsets were compared with published measurements on 103 pairs, whatever face was measured, and the conduction offsets on 40, many of them derived from measured gaps. They were 0.91 and 0.93 eV off (root mean square). Half of the valence offsets were within 0.38 eV, but 19 missed by over 1 eV, and the worst by 3.9 eV. Sorted afterwards, those with a face that is said to be made neutral by a partly filled plane, or with a warning of a field, did no better than predicting no change, and those with a gap of over 6 eV were about 1.2 eV off. The work and the dipole are unchecked. About a fifth of the library was added after this comparison: most of its magnets, ordered alloys and semimetals, every crystal of over 24 atoms, and those with Pr, Nd or a noble gas.", "properties": {"valence offset": {"bar": "missed, with a mean error in a change of 0.92 eV, against a bar of 0.35 and 1.76 for predicting no change", "least_change_taken_as_resolved": "0.95 eV"}, "conduction offset": {"bar": "missed, with a mean error in a change of 0.70 eV, against a bar of 0.35 and 1.42 for predicting no change", "least_change_taken_as_resolved": "0.95 eV"}}}, "known_limit": "Our DFT code often warns that a k-mesh, which is shifted off Γ, lacks the crystal's symmetry. For 107 bulk crystals with that warning, the HSE06 gaps were within 0.1 eV of VASP's. Its effect on the slabs is untested.", "warnings": ["Only those faces of BaNb₂O₆ that have small cells were tried, so it may have one of lower energy.", "Nothing tests how far the two crystals would react in time, or whether this interface could be grown. Other faces, endings or oxygen contents can give very different values."], "caution": "Some of these results are doubtful; see the notes after them.", "substrate": {"formula": "Cu2GeS3", "space_group": "Cc", "lattice_lengths_A": [6.401, 11.17, 6.419], "face": "(010)", "cells_in_the_ending": 1, "outer_planes_before_relaxing": "CuGeS₂, Cu₂S₂ at 1.9 Å", "on_the_relaxed_bare_face": "each element's outermost atom lies at a depth of 0.0 Å for S, 0.7 Å for Ge and 0.8 Å for Cu", "hse06_gap_eV": 1.23, "r2scan_rvv10_gap_without_spin_orbit_coupling_eV": 0.46, "spin_orbit_coupling_included": true, "bare_ionisation_energy_eV": 5.76, "bare_electron_affinity_eV": 4.53}, "film": {"formula": "BaNb2O6", "space_group": "C222_1", "lattice_lengths_A": [7.748, 12.237, 10.291], "face": "(010)", "cells_in_the_ending": 1, "outer_planes_before_relaxing": "O₂, BaO₂ at 0.9 Å, BaNb₄O₂ at 1.6 Å, O₂ at 2.0 Å (the cut goes through a plane of O₄, and leaves it partly filled, with O₂)", "on_the_relaxed_bare_face": "each element's outermost atom lies at a depth of 0.0 Å for O, 1.1 Å for Ba and 1.4 Å for Nb", "note": "The lattice lengths are the unstrained crystal's, and the bare levels the strained film's.", "hse06_gap_eV": 4.34, "r2scan_rvv10_gap_without_spin_orbit_coupling_eV": 3.36, "spin_orbit_coupling_included": true, "bare_ionisation_energy_eV": 7.76, "bare_electron_affinity_eV": 3.42}, "fit": "1 cell of BaNb₂O₆(010) on 2 of Cu₂GeS₃(010), with [100] along [101], in 77.7 Å² and 204 atoms; the film is strained by +1.5% and −4.0% in the plane and +0.6% along its normal", "values": {"valence_offset_eV": -3.38, "conduction_offset_eV": -0.27, "work_of_separation_J_per_m2": 0.75, "shortest_distance_across_A": 1.84, "interface_dipole_eV": -1.38, "alignment": "staggered (type II), with the lower conduction edge in BaNb₂O₆ and the higher valence edge in Cu₂GeS₃"}, "standard_errors": {}, "definitions": {"valence_offset_eV": "The film's valence edge less the substrate's.", "conduction_offset_eV": "The film's conduction edge less the substrate's.", "work_of_separation_J_per_m2": "The energy to part the interface into two relaxed slabs, with the film still strained.", "shortest_distance_across_A": "The shortest distance between an atom of the substrate and one of the film.", "interface_dipole_eV": "How far joining raises the film's levels against the substrate's, from where a common vacuum level puts them."}, "search": ["the learned potential PET-MAD, with D3's dispersion, relaxed 32 placings, and has a work of separation of 0.89 J/m² for this one", "Cu₂GeS₃ ends, before relaxing and in one cell of its face, in CuGeS₂, Cu₂S₂ at 1.9 Å", "BaNb₂O₆ ends, before relaxing and in one cell of its face, in O₂, BaO₂ at 0.9 Å, BaNb₄O₂ at 1.6 Å, O₂ at 2.0 Å (the cut goes through a plane of O₄, and leaves it partly filled, with O₂)", "BaNb₂O₆ is chiral, and the search may have laid it in either hand"], "other_endings": [], "bonding": "shortest distance across 1.84 Å (O–Ge, the film's atom first); contacts within 1.17 times their covalent radii and 0.7 Å of both atoms' shortest: O–Ge 2.6 per nm² at 1.84–1.90 Å, Ba–S 2.6 per nm² at 2.97–3.28 Å", "structure": {"cell_A": [[-4.305, 6.067, 0.0], [-8.496, -6.067, 0.0], [0.0, 0.0, 56.0]], "symbols": "S S Cu Ge S Cu Cu S Ge Cu S S S S Cu Ge S Cu Cu S Ge Cu S S S S Cu Ge S Cu Cu S Ge Cu S S S S Cu Ge S Cu Cu S Ge Cu S S S S Cu Ge S Cu Cu S Ge Cu S S S S Cu Ge S Cu Cu S Ge Cu S S S S Cu Ge S Cu Cu S Ge Cu S S S S Cu Ge S Cu Cu S Ge Cu S S O O Ba O O O O Ba Nb Nb Nb Nb O O O O O O O O O O O O Nb Nb Nb Nb Ba O O O O Ba O O O O Ba O O O O Ba Nb Nb Nb Nb O O O O O O O O O O O O Nb Nb Nb Nb Ba O O O O Ba O O O O Ba O O O O Ba Nb Nb Nb Nb O O O O O O O O O O O O Nb Nb Nb Nb Ba O O O O Ba O O", "substrate_atoms": 96, "positions_from_the_learned_potential_A": [[-10.55, -0.78, 7.49], [-8.42, -3.73, 7.59], [-12.37, 0.24, 8.28], [-10.28, -2.81, 8.18], [-3.15, 2.24, 9.54], [-9.63, -0.06, 9.49], [-5.32, 2.99, 9.57], [-7.44, -0.78, 9.64], [-4.22, 5.94, 11.41], [-10.64, -3.03, 11.45], [-10.6, -0.74, 11.44], [-8.49, -3.85, 11.46], [-7.45, -0.81, 13.31], [-3.15, 2.28, 13.33], [-9.6, -0.0, 13.34], [-5.26, 2.92, 13.37], [-8.47, -3.8, 15.15], [-12.77, -0.0, 15.16], [-10.62, -3.04, 15.21], [-10.63, -0.77, 15.21], [-9.51, -0.12, 17.0], [-5.35, 3.03, 17.03], [-7.4, -0.76, 17.03], [-3.2, 2.22, 17.06], [-10.65, -0.81, 18.9], [-8.45, -3.79, 18.92], [-4.3, 6.07, 18.93], [-10.56, -3.15, 18.95], [-3.18, 2.26, 20.74], [-9.57, -0.0, 20.75], [-5.32, 3.03, 20.79], [-7.43, -0.77, 20.8], [-12.71, -0.12, 22.59], [-2.15, 3.03, 22.61], [-10.6, -0.76, 22.62], [-8.5, -3.84, 22.64], [-7.44, -0.81, 24.5], [-3.14, 2.28, 24.49], [-9.61, -0.03, 24.54], [-5.24, 2.91, 24.54], [-8.52, -3.82, 26.31], [-4.3, 6.02, 26.43], [-2.2, 2.99, 26.45], [-10.63, -0.8, 26.39], [-9.55, 0.09, 28.1], [-4.98, 3.28, 27.71], [-7.45, -0.64, 28.39], [-3.13, 2.24, 28.36], [-4.15, -0.78, 7.49], [-6.32, 2.34, 7.59], [-5.97, 0.24, 8.28], [-8.18, 3.26, 8.18], [-9.55, 2.24, 9.54], [-3.23, -0.06, 9.49], [-7.41, -3.08, 9.57], [-5.34, 5.29, 9.64], [-6.32, -0.13, 11.41], [-4.24, -3.03, 11.45], [-4.2, -0.74, 11.44], [-6.39, 2.22, 11.46], [-5.35, 5.26, 13.31], [-9.55, 2.28, 13.33], [-3.2, -0.0, 13.34], [-7.36, -3.15, 13.37], [-6.38, 2.26, 15.15], [-6.37, -0.0, 15.16], [-8.52, 3.03, 15.21], [-4.22, -0.77, 15.21], [-3.11, -0.12, 17.0], [-7.45, -3.03, 17.03], [-5.3, 5.31, 17.03], [-9.6, 2.22, 17.06], [-4.25, -0.81, 18.9], [-6.35, 2.28, 18.92], [-6.4, -0.0, 18.93], [-8.46, 2.92, 18.95], [-9.58, 2.26, 20.74], [-3.17, -0.0, 20.75], [-7.42, -3.04, 20.79], [-5.33, 5.3, 20.8], [-6.31, -0.12, 22.59], [-8.55, 3.03, 22.61], [-4.2, -0.76, 22.62], [-6.4, 2.22, 22.64], [-5.34, 5.26, 24.49], [-9.57, 2.25, 24.45], [-3.19, 0.01, 24.51], [-7.37, -3.16, 24.55], [-6.38, 2.25, 26.3], [-6.38, -0.05, 26.44], [-4.16, -2.97, 26.23], [-4.22, -0.73, 26.38], [-3.08, 0.04, 28.14], [-7.14, -2.72, 27.68], [-1.0, -0.69, 28.35], [-9.5, 2.32, 28.08], [-3.72, 0.1, 48.51], [-10.7, -0.97, 48.5], [-2.97, 2.6, 47.38], [-5.83, -2.11, 47.26], [-8.59, 1.24, 47.26], [-7.34, 3.88, 47.17], [-7.09, -4.74, 47.16], [-0.81, -0.43, 46.6], [-7.33, -2.96, 46.55], [-7.09, 2.09, 46.56], [-4.43, -0.66, 47.08], [-10.0, -0.2, 47.07], [-8.54, -1.54, 46.93], [-5.88, 0.69, 46.96], [-9.33, -3.88, 45.88], [-5.1, 3.02, 45.88], [-3.25, 0.44, 45.93], [-11.18, -1.3, 45.92], [-7.11, -2.94, 44.72], [-7.32, 2.07, 44.74], [-4.81, -1.28, 44.77], [-9.63, 0.42, 44.77], [-1.95, -1.24, 44.22], [-8.18, -5.69, 44.21], [-9.09, -3.94, 43.99], [-5.35, 3.08, 43.99], [-3.56, -0.16, 44.0], [-10.88, -0.71, 43.99], [-7.21, -0.43, 43.63], [-9.52, -2.09, 43.67], [-4.9, 1.23, 43.68], [-2.11, 1.36, 43.24], [-3.83, 3.84, 43.24], [-5.05, -3.46, 43.09], [-6.47, 2.98, 42.29], [-7.98, -3.86, 42.27], [-3.76, -0.82, 42.22], [-10.69, -0.06, 42.21], [-0.81, -0.43, 41.38], [-8.09, 0.82, 41.24], [-6.35, -1.7, 41.24], [-5.32, 0.94, 40.83], [-9.13, -1.82, 40.81], [-2.97, 2.6, 40.64], [-9.65, -0.04, 40.49], [-4.79, -0.83, 40.48], [-6.8, 2.27, 40.54], [-7.64, -3.14, 40.55], [-6.17, -4.27, 40.25], [-3.98, -2.68, 40.26], [-11.49, -0.87, 39.74], [-2.96, -0.01, 39.75], [-5.45, 3.49, 39.77], [-8.99, -4.37, 39.75], [-9.35, -0.02, 38.59], [-5.1, -0.86, 38.6], [-6.9, 1.71, 38.58], [-7.54, -2.59, 38.57], [-4.07, 1.82, 38.08], [-10.37, -2.7, 38.06], [-11.16, -0.88, 37.86], [-3.28, 0.01, 37.85], [-5.58, 2.97, 37.78], [-8.85, -3.84, 37.78], [-5.07, -3.47, 37.7], [-7.43, -5.16, 37.51], [-2.71, -1.79, 37.52], [-4.25, 4.37, 37.09], [-1.7, 0.82, 37.08], [-7.22, -0.43, 36.96], [-4.31, -0.05, 36.13], [-10.13, -0.83, 36.12], [-5.91, 2.21, 36.07], [-8.54, -3.09, 36.05], [-2.94, 2.61, 35.29], [-5.9, -2.22, 35.08], [-8.53, 1.35, 35.07], [-3.15, -2.09, 34.64], [-6.97, -4.85, 34.64], [-0.81, -0.44, 34.76], [-7.45, -3.0, 34.4], [-6.99, 2.14, 34.39], [-4.52, -0.7, 34.37], [-9.91, -0.16, 34.36], [-8.33, -1.25, 34.12], [-6.1, 0.37, 34.12], [-9.38, -3.99, 33.65], [-5.02, 3.1, 33.66], [-3.24, 0.43, 33.56], [-11.18, -1.28, 33.51], [-7.22, -3.05, 32.47], [-7.2, 2.19, 32.47], [-4.77, -1.25, 32.36], [-9.65, 0.39, 32.36], [-2.13, -1.49, 31.53], [-7.95, -5.41, 31.42], [-9.08, -3.93, 31.85], [-5.31, 3.06, 31.86], [-3.49, -0.08, 31.42], [-10.92, -0.78, 31.38], [-7.22, -0.43, 31.69], [-9.44, -2.18, 31.22], [-4.98, 1.3, 31.24], [-2.16, 1.29, 31.24], [-3.76, 3.9, 31.19], [-5.07, -3.46, 31.07], [-3.9, -0.62, 29.65], [-10.36, -0.2, 29.68]], "relaxed_positions_A": [[-10.55, -0.78, 7.49], [-8.42, -3.73, 7.59], [-12.37, 0.24, 8.28], [-10.28, -2.81, 8.18], [-3.15, 2.24, 9.54], [-9.63, -0.06, 9.49], [-5.32, 2.99, 9.57], [-7.44, -0.78, 9.64], [-4.22, 5.94, 11.41], [-10.64, -3.03, 11.45], [-10.6, -0.74, 11.44], [-8.49, -3.85, 11.46], [-7.45, -0.81, 13.31], [-3.15, 2.28, 13.33], [-9.6, -0.0, 13.34], [-5.26, 2.92, 13.37], [-8.47, -3.8, 15.15], [-12.77, -0.0, 15.16], [-10.62, -3.04, 15.21], [-10.63, -0.77, 15.21], [-9.51, -0.12, 17.0], [-5.35, 3.03, 17.03], [-7.4, -0.76, 17.03], [-3.2, 2.22, 17.06], [-10.65, -0.81, 18.9], [-8.45, -3.79, 18.92], [-4.3, 6.07, 18.93], [-10.56, -3.15, 18.95], [-3.18, 2.26, 20.74], [-9.57, -0.0, 20.75], [-5.32, 3.03, 20.79], [-7.43, -0.77, 20.8], [-12.71, -0.12, 22.59], [-2.15, 3.03, 22.61], [-10.6, -0.76, 22.62], [-8.5, -3.84, 22.64], [-7.44, -0.81, 24.51], [-3.13, 2.28, 24.5], [-9.59, -0.01, 24.53], [-5.24, 2.91, 24.53], [-8.52, -3.81, 26.32], [-4.3, 6.03, 26.43], [-2.2, 2.98, 26.47], [-10.64, -0.81, 26.38], [-9.55, 0.09, 28.05], [-4.96, 3.26, 27.75], [-7.45, -0.63, 28.41], [-3.11, 2.23, 28.39], [-4.15, -0.78, 7.49], [-6.32, 2.34, 7.59], [-5.97, 0.24, 8.28], [-8.18, 3.26, 8.18], [-9.55, 2.24, 9.54], [-3.23, -0.06, 9.49], [-7.41, -3.08, 9.57], [-5.34, 5.29, 9.64], [-6.32, -0.13, 11.41], [-4.24, -3.03, 11.45], [-4.2, -0.74, 11.44], [-6.39, 2.22, 11.46], [-5.35, 5.26, 13.31], [-9.55, 2.28, 13.33], [-3.2, -0.0, 13.34], [-7.36, -3.15, 13.37], [-6.38, 2.26, 15.15], [-6.37, -0.0, 15.16], [-8.52, 3.03, 15.21], [-4.22, -0.77, 15.21], [-3.11, -0.12, 17.0], [-7.45, -3.03, 17.03], [-5.3, 5.31, 17.03], [-9.6, 2.22, 17.06], [-4.25, -0.81, 18.9], [-6.35, 2.28, 18.92], [-6.4, -0.0, 18.93], [-8.46, 2.92, 18.95], [-9.58, 2.26, 20.74], [-3.17, -0.0, 20.75], [-7.42, -3.04, 20.79], [-5.33, 5.3, 20.8], [-6.31, -0.12, 22.59], [-8.55, 3.03, 22.61], [-4.2, -0.76, 22.62], [-6.4, 2.22, 22.64], [-5.34, 5.26, 24.5], [-9.56, 2.25, 24.46], [-3.17, 0.02, 24.51], [-7.37, -3.16, 24.54], [-6.37, 2.25, 26.32], [-6.39, -0.04, 26.44], [-4.15, -2.98, 26.24], [-4.22, -0.74, 26.38], [-3.04, 0.05, 28.07], [-7.14, -2.71, 27.72], [-0.99, -0.71, 28.36], [-9.52, 2.31, 28.09], [-3.71, 0.11, 48.52], [-10.7, -0.96, 48.51], [-2.97, 2.61, 47.4], [-5.83, -2.1, 47.27], [-8.59, 1.25, 47.28], [-7.33, 3.88, 47.18], [-7.09, -4.74, 47.18], [-0.81, -0.42, 46.61], [-7.33, -2.95, 46.56], [-7.09, 2.1, 46.57], [-4.42, -0.66, 47.09], [-9.99, -0.19, 47.09], [-8.53, -1.53, 46.95], [-5.88, 0.7, 46.97], [-9.32, -3.88, 45.9], [-5.1, 3.03, 45.9], [-3.24, 0.45, 45.94], [-11.17, -1.3, 45.94], [-7.1, -2.94, 44.74], [-7.31, 2.08, 44.75], [-4.8, -1.28, 44.79], [-9.62, 0.42, 44.78], [-1.94, -1.23, 44.23], [-8.17, -5.68, 44.23], [-9.08, -3.94, 44.01], [-5.35, 3.09, 44.01], [-3.55, -0.15, 44.01], [-10.87, -0.7, 44.01], [-7.21, -0.42, 43.64], [-9.52, -2.09, 43.68], [-4.9, 1.23, 43.7], [-2.11, 1.36, 43.26], [-3.82, 3.85, 43.26], [-5.05, -3.45, 43.1], [-6.46, 2.99, 42.3], [-7.97, -3.86, 42.29], [-3.76, -0.82, 42.24], [-10.68, -0.05, 42.22], [-0.81, -0.43, 41.4], [-8.09, 0.82, 41.26], [-6.34, -1.69, 41.26], [-5.32, 0.94, 40.85], [-9.12, -1.81, 40.82], [-2.96, 2.6, 40.66], [-9.65, -0.04, 40.51], [-4.78, -0.82, 40.5], [-6.79, 2.27, 40.56], [-7.63, -3.13, 40.57], [-6.16, -4.26, 40.26], [-3.97, -2.67, 40.28], [-11.49, -0.87, 39.76], [-2.95, -0.0, 39.76], [-5.44, 3.5, 39.78], [-8.99, -4.36, 39.77], [-9.34, -0.01, 38.61], [-5.1, -0.85, 38.61], [-6.9, 1.72, 38.6], [-7.54, -2.58, 38.58], [-4.06, 1.83, 38.1], [-10.37, -2.69, 38.08], [-11.15, -0.88, 37.87], [-3.28, 0.01, 37.86], [-5.57, 2.97, 37.79], [-8.85, -3.83, 37.8], [-5.06, -3.46, 37.72], [-7.42, -5.15, 37.52], [-2.71, -1.78, 37.54], [-4.24, 4.38, 37.1], [-1.7, 0.82, 37.1], [-7.21, -0.43, 36.97], [-4.31, -0.05, 36.15], [-10.12, -0.82, 36.13], [-5.91, 2.22, 36.08], [-8.53, -3.08, 36.07], [-2.94, 2.61, 35.28], [-5.9, -2.21, 35.12], [-8.52, 1.35, 35.09], [-3.15, -2.09, 34.66], [-6.96, -4.84, 34.67], [-0.81, -0.44, 34.69], [-7.43, -3.0, 34.39], [-6.98, 2.13, 34.38], [-4.5, -0.7, 34.36], [-9.91, -0.16, 34.35], [-8.32, -1.24, 34.14], [-6.1, 0.37, 34.14], [-9.36, -3.96, 33.66], [-5.03, 3.09, 33.66], [-3.23, 0.45, 33.62], [-11.19, -1.29, 33.55], [-7.19, -3.04, 32.49], [-7.21, 2.18, 32.48], [-4.76, -1.24, 32.37], [-9.65, 0.4, 32.37], [-2.13, -1.49, 31.57], [-7.94, -5.41, 31.45], [-9.08, -3.91, 31.85], [-5.31, 3.07, 31.85], [-3.5, -0.08, 31.38], [-10.92, -0.76, 31.35], [-7.21, -0.43, 31.68], [-9.42, -2.16, 31.25], [-4.99, 1.29, 31.26], [-2.16, 1.3, 31.3], [-3.74, 3.9, 31.24], [-5.05, -3.45, 31.05], [-3.87, -0.63, 29.65], [-10.38, -0.22, 29.66]], "largest_force_eV_per_A": 0.045}, "notes_on_the_results": {"warnings": ["BaNb₂O₆'s bare levels, and so the dipole, are those of its partly filled plane, and may be far from a real surface's. So may the line-up, where the crystals hardly bond."]}, "run_times": ["structure search with the learned potential PET-MAD and D3 (204 atoms): 873 s on 16 vCPUs (AMD EPYC).", "r²SCAN+rVV10 potentials and edges of a bulk crystal in our DFT code, 2 runs (12 to 36 atoms): 14 to 20 s each on 16 vCPUs (AMD EPYC).", "HSE06 band edges of a bulk crystal in our DFT code (12 atoms): 51 s on 16 vCPUs (AMD EPYC).", "HSE06 band edges of a bulk crystal in our DFT code (36 atoms): 18 s on 60 vCPUs (AMD EPYC).", "r²SCAN+rVV10 relaxation of a slab in our DFT code, 3 runs (96 to 204 atoms): 60 to 636 s each on 16 vCPUs (Intel Xeon).", "r²SCAN+rVV10 single point of a slab in our DFT code, 3 runs (96 to 204 atoms): 45 to 351 s each on 16 vCPUs (AMD EPYC, Intel Xeon)."]}